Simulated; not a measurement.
{"material": "F-43m BN(100) on Fm-3m CrN(100)", "family": "junctions of semiconductors and insulators", "design": {"substrate": "CrN", "film": "BN F-43m", "fit": 1}, "method": "One abrupt interface between two stoichiometric slabs in vacuum, at 0 K, with the film strained to the substrate. Indices are on the axes of each space group's standard setting. Each crystal was relaxed beforehand in r²SCAN+rVV10 in VASP. The learned potential PET-MAD ranked its faces and endings, and with D3 chose the arrangement, and but for magnetic metals and some other magnets set the film's thinning and inner displacements and each slab's far face, which DFT holds as they are. r²SCAN+rVV10 in our DFT code (PAW, 480 eV, dipole correction) relaxed up to 6 Å on each side of the interface, and the same atoms of each slab alone, for up to three pairs of endings. The values are those of the pair with the highest work of separation less the cost of its two cuts, which is the potential's less what the bare slabs gain in DFT. Band edges are those of the unstrained bulk crystals in HSE06, plus any spin–orbit shift from r²SCAN in VASP, lined up by the atoms' potentials in each slab's middle, and followed to the interface along any field there.", "check_against_measurements": {"summary": "The valence offsets were compared with published measurements on 103 pairs, whatever face was measured, and the conduction offsets on 40, many of them derived from measured gaps. They were 0.91 and 0.93 eV off (root mean square). Half of the valence offsets were within 0.38 eV, but 19 missed by over 1 eV, and the worst by 3.9 eV. Sorted afterwards, those with a face that is said to be made neutral by a partly filled plane, or with a warning of a field, did no better than predicting no change, and those with a gap of over 6 eV were about 1.2 eV off. The work and the dipole are unchecked. About a fifth of the library was added after this comparison: most of its magnets, ordered alloys and semimetals, every crystal of over 24 atoms, and those with Pr, Nd or a noble gas.", "properties": {"valence offset": {"bar": "missed, with a mean error in a change of 0.92 eV, against a bar of 0.35 and 1.76 for predicting no change", "least_change_taken_as_resolved": "0.95 eV"}, "conduction offset": {"bar": "missed, with a mean error in a change of 0.70 eV, against a bar of 0.35 and 1.42 for predicting no change", "least_change_taken_as_resolved": "0.95 eV"}}}, "known_limit": "Our DFT code often warns that a k-mesh, which is shifted off Γ, lacks the crystal's symmetry. For 107 bulk crystals with that warning, the HSE06 gaps were within 0.1 eV of VASP's. Its effect on the slabs is untested.", "warnings": ["Real CrN has another antiferromagnetic order than this one.", "HSE06 can miss a magnet's gap by over 1 eV. It makes those of iron(III)'s and chromium(III)'s oxides too wide, and those of manganese(II)'s compounds too narrow.", "Nothing tests how far the two crystals would react in time, or whether this interface could be grown. Other faces, endings or oxygen contents can give very different values."], "caution": "Some of these results are doubtful; see the notes after them.", "substrate": {"formula": "CrN", "space_group": "Fm-3m", "lattice_lengths_A": [4.15, 4.15, 4.15], "face": "(100)", "cells_in_the_ending": 1, "outer_planes_before_relaxing": "Cr₂N₂, Cr₂N₂ at 2.1 Å", "on_the_relaxed_bare_face": "each element's outermost atom lies at a depth of 0.0 Å for N and 0.1 Å for Cr", "space_group_note": "The group is that without the spins. The cell was relaxed in a magnetic order of lower symmetry.", "hse06_gap_eV": 1.62, "r2scan_rvv10_gap_without_spin_orbit_coupling_eV": 0.29, "spin_orbit_coupling_included": false, "bare_ionisation_energy_eV": 4.95, "bare_electron_affinity_eV": 3.33}, "film": {"formula": "BN", "space_group": "F-43m", "lattice_lengths_A": [3.611, 3.611, 3.611], "face": "(100)", "cells_in_the_ending": 2, "outer_planes_before_relaxing": "B, N₂ at 0.9 Å, B₂ at 1.8 Å, N₂ at 2.7 Å", "on_the_relaxed_bare_face": "each element's outermost atom lies at a depth of 0.0 Å for B and 0.4 Å for N", "note": "The lattice lengths are the unstrained crystal's, and the bare levels the strained film's.", "hse06_gap_eV": 5.79, "r2scan_rvv10_gap_without_spin_orbit_coupling_eV": 4.96, "spin_orbit_coupling_included": false, "bare_ionisation_energy_eV": 6.65, "bare_electron_affinity_eV": 0.86}, "fit": "10 cells of BN(100) on 4 of CrN(100), with [02-1] along [001], in 68.8 Å² and 336 atoms; the film is strained by +4.6% and +1.0% in the plane and −1.2% along its normal", "values": {"valence_offset_eV": -0.62, "conduction_offset_eV": 3.56, "work_of_separation_J_per_m2": 1.93, "shortest_distance_across_A": 1.49, "interface_dipole_eV": 1.08, "alignment": "straddling (type I), with the lower conduction edge in CrN and the higher valence edge in CrN"}, "standard_errors": {}, "definitions": {"valence_offset_eV": "The film's valence edge less the substrate's.", "conduction_offset_eV": "The film's conduction edge less the substrate's.", "work_of_separation_J_per_m2": "The energy to part the interface into two relaxed slabs, with the film still strained.", "shortest_distance_across_A": "The shortest distance between an atom of the substrate and one of the film.", "interface_dipole_eV": "How far joining raises the film's levels against the substrate's, from where a common vacuum level puts them."}, "search": ["the learned potential PET-MAD, with D3's dispersion, relaxed 32 placings of 2 pairs of endings, and has a work of separation of 0.88 J/m² for this one", "CrN ends, before relaxing and in one cell of its face, in Cr₂N₂, Cr₂N₂ at 2.1 Å", "BN(100) is made neutral by a partly filled outer plane, and ends, before relaxing and in 2 cells of its face, in B, N₂ at 0.9 Å, B₂ at 1.8 Å, N₂ at 2.7 Å", "the potential has no spin, and was given Al in place of Cr", "in the search, magnetic CrN kept its bulk's structure throughout"], "other_endings": ["in the same DFT with BN ending in N, B₂ at 0.9 Å, N₂ at 1.8 Å, B₂ at 2.7 Å, which ranks 1.34 J/m² behind: valence offset −3.27 eV, conduction offset +0.90 eV, dipole +1.86 eV and work of separation 0.86 J/m², with a bare ionisation energy of 10.08 eV for BN and N–Cr nearest across (its joined cell's furthest atom, of B, moved 0.34 Å; less sure, for a field in a slab, next to no gap in the joined cell, states deep in a bare slab's gap and an unsettled relaxation)"], "bonding": "shortest distance across 1.49 Å (B–N, the film's atom first); contacts within 1.17 times their covalent radii and 0.7 Å of both atoms' shortest: B–N 5.8 per nm² at 1.49–1.52 Å, N–Cr 5.8 per nm² at 2.01–2.19 Å, B–Cr 1.5 per nm² at 2.32 Å", "magnetism": ["bulk CrN is antiferromagnetic, with 2.8 µB on Cr, which came lowest from 3 collinear starts in VASP's r²SCAN before it was relaxed, by 23 meV for each magnetic atom; longer and non-collinear orders weren't tried, and the real crystal's may differ", "in our DFT code's spheres, which differ from VASP's, its magnetic atoms nearest the interface have 2.2 to 2.4 µB on Cr, against 2.3 µB on Cr at the bare face; inside the slab they have 2.3 to 2.4 µB on Cr", "CrN's cells are counted as magnetic ones, and its slab's moments needn't cancel", "with spins started as in the bulk, the joined cell has 0.0 µB, and its parts 0.0"], "moments_of_the_structures_atoms_bohr_magnetons": [2.42, -0.0, -2.41, 0.0, 2.35, 0.04, -2.35, -0.04, 2.36, -0.0, -2.36, 0.0, 2.36, -0.0, -2.36, 0.0, 2.36, 0.0, -2.36, -0.0, 2.36, 0.0, -2.36, -0.0, 2.36, 0.0, -2.36, 0.0, 2.31, -0.0, -2.37, -0.0, 2.34, -0.02, -2.31, -0.01, 2.32, 0.01, -2.2, 0.01, 2.22, 0.01, -2.29, 0.0, 2.41, -0.0, -2.41, 0.0, 2.35, 0.04, -2.35, -0.04, 2.36, -0.0, -2.36, 0.0, 2.36, -0.0, -2.36, 0.0, 2.36, 0.0, -2.36, -0.0, 2.36, 0.0, -2.36, -0.0, 2.36, -0.0, -2.36, -0.0, 2.37, 0.0, -2.31, 0.0, 2.35, 0.01, -2.35, 0.01, 2.24, -0.02, -2.38, 0.01, 2.41, -0.01, -2.26, 0.0, 2.41, -0.0, -2.41, 0.0, 2.35, 0.04, -2.35, -0.04, 2.36, -0.0, -2.36, 0.0, 2.36, -0.0, -2.36, 0.0, 2.36, 0.0, -2.36, -0.0, 2.36, 0.0, -2.36, -0.0, 2.36, 0.0, -2.36, 0.0, 2.32, -0.0, -2.37, 0.0, 2.35, -0.02, -2.35, -0.01, 2.31, -0.03, -2.2, 0.02, 2.18, 0.03, -2.27, -0.02, 2.41, -0.0, -2.42, 0.0, 2.35, 0.04, -2.35, -0.04, 2.36, -0.0, -2.36, 0.0, 2.36, -0.0, -2.36, 0.0, 2.36, 0.0, -2.36, -0.0, 2.36, 0.0, -2.36, -0.0, 2.36, -0.0, -2.36, -0.0, 2.37, 0.0, -2.31, -0.01, 2.35, 0.01, -2.31, 0.01, 2.24, -0.02, -2.35, 0.01, 2.27, -0.03, -2.33, 0.01, 0.0, 0.0, -0.0, 0.0, 0.0, -0.0, -0.0, 0.0, 0.0, -0.0, -0.0, 0.0, -0.0, -0.0, 0.0, -0.0, 0.0, -0.0, -0.0, -0.0, -0.0, -0.0, -0.0, 0.0, -0.0, -0.0, -0.0, -0.0, -0.0, -0.0, 0.01, 0.0, 0.0, -0.0, -0.0, 0.0, 0.0, -0.0, -0.0, 0.0, -0.0, -0.0, -0.0, -0.0, 0.0, -0.0, -0.0, 0.0, 0.0, -0.0, -0.0, -0.0, 0.0, 0.0, -0.0, 0.0, -0.0, -0.0, -0.0, 0.0, 0.0, -0.03, 0.01, 0.0, 0.0, -0.0, -0.0, -0.0, 0.0, -0.0, -0.0, -0.0, -0.0, -0.0, -0.0, -0.0, -0.0, -0.0, -0.0, 0.0, 0.0, -0.0, -0.0, 0.0, -0.0, -0.0, 0.0, -0.0, 0.0, 0.0, -0.0, -0.0, -0.0, 0.01, -0.01, 0.01, -0.0, -0.0, -0.0, -0.0, 0.0, -0.0, -0.0, -0.0, -0.0, -0.0, -0.0, 0.0, -0.0, -0.0, -0.0, -0.0, -0.0, -0.0, -0.0, 0.0, 0.0, -0.0, 0.0, 0.0, 0.0, -0.0, -0.0, 0.0, 0.0, -0.0, -0.03, 0.0, -0.0, -0.0, 0.0, 0.0, -0.0, -0.0, -0.0, 0.0, -0.0, -0.0, -0.0, -0.0, 0.0, -0.0, -0.0, -0.0, 0.0, 0.0, -0.0, -0.0, -0.0, -0.0, -0.0, 0.0, -0.0, 0.0, 0.0, 0.0, 0.0, 0.01, 0.02, 0.0], "structure": {"cell_A": [[5.971, 5.765, 0.0], [-5.971, 5.765, 0.0], [0.0, 0.0, 50.4]], "symbols": "Cr N Cr N Cr N Cr N Cr N Cr N Cr N Cr N Cr N Cr N Cr N Cr N Cr N Cr N Cr N Cr N Cr N Cr N Cr N Cr N Cr N Cr N Cr N Cr N Cr N Cr N Cr N Cr N Cr N Cr N Cr N Cr N Cr N Cr N Cr N Cr N Cr N Cr N Cr N Cr N Cr N Cr N Cr N Cr N Cr N Cr N Cr N Cr N Cr N Cr N Cr N Cr N Cr N Cr N Cr N Cr N Cr N Cr N Cr N Cr N Cr N Cr N Cr N Cr N Cr N Cr N Cr N Cr N Cr N Cr N Cr N Cr N Cr N Cr N Cr N Cr N Cr N Cr N Cr N Cr N Cr N Cr N Cr N Cr N Cr N Cr N Cr N Cr N B N N B B N N B B N N B B N N B B N N B B N N B B N N B B N N B B N N B B N N B B N N B B N N B B N N B B N N B B N N B B N N B B N N B B N N B B N N B B N N B B N N B B N N B B N N B B N N B B N N B B N N B B N N B B N N B B N N B B N N B B N N B B N N B B N N B B N N B B N N B B N N B B N N B B N N B B N N B B N N B", "substrate_atoms": 176, "positions_from_the_learned_potential_A": [[-0.0, 7.6, 7.27], [-1.49, 9.05, 7.27], [-0.0, 10.49, 7.27], [-1.49, 6.16, 7.27], [-1.49, 9.15, 9.35], [-0.0, 10.59, 9.35], [-1.49, 6.27, 9.35], [-0.0, 7.71, 9.35], [-0.0, 10.7, 11.42], [-1.49, 6.37, 11.42], [-0.0, 7.81, 11.42], [-1.49, 9.25, 11.42], [-1.49, 6.48, 13.49], [-0.0, 7.92, 13.49], [-1.49, 9.36, 13.49], [-0.0, 10.8, 13.49], [-0.0, 8.02, 15.56], [-1.49, 9.46, 15.56], [-0.0, 10.9, 15.56], [-1.49, 6.58, 15.56], [-1.49, 9.57, 17.64], [-0.0, 11.01, 17.64], [-1.49, 6.68, 17.64], [-0.0, 8.13, 17.64], [-0.0, 11.11, 19.71], [-1.49, 6.79, 19.71], [-0.0, 8.23, 19.71], [-1.49, 9.67, 19.71], [-1.49, 6.89, 21.78], [0.0, 8.34, 21.78], [-1.49, 9.78, 21.78], [0.0, 11.22, 21.78], [0.0, 8.44, 23.85], [-1.49, 9.88, 23.85], [0.0, 11.32, 23.85], [-1.49, 7.0, 23.85], [-1.49, 9.99, 25.93], [0.0, 11.43, 25.93], [-1.49, 7.1, 25.93], [0.0, 8.54, 25.93], [-2.99, 5.77, 28.0], [-1.49, 7.21, 28.0], [-2.99, 8.65, 28.0], [-1.49, 10.09, 28.0], [-2.99, 7.6, 7.27], [1.49, 3.28, 7.27], [2.99, 4.72, 7.27], [-4.48, 6.16, 7.27], [1.49, 3.38, 9.35], [2.99, 4.83, 9.35], [-4.48, 6.27, 9.35], [-2.99, 7.71, 9.35], [2.99, 4.93, 11.42], [-4.48, 6.37, 11.42], [-2.99, 7.81, 11.42], [1.49, 3.49, 11.42], [-4.48, 6.48, 13.49], [-2.99, 7.92, 13.49], [1.49, 3.59, 13.49], [2.99, 5.03, 13.49], [-2.99, 8.02, 15.56], [1.49, 3.7, 15.56], [2.99, 5.14, 15.56], [-4.48, 6.58, 15.56], [1.49, 3.8, 17.64], [2.99, 5.24, 17.64], [-4.48, 6.68, 17.64], [-2.99, 8.13, 17.64], [2.99, 5.35, 19.71], [-4.48, 6.79, 19.71], [-2.99, 8.23, 19.71], [1.49, 3.91, 19.71], [-4.48, 6.89, 21.78], [-2.99, 8.34, 21.78], [1.49, 4.01, 21.78], [2.99, 5.45, 21.78], [-2.99, 8.44, 23.85], [1.49, 4.12, 23.85], [2.99, 5.56, 23.85], [-4.48, 7.0, 23.85], [1.49, 4.22, 25.93], [2.99, 5.66, 25.93], [-4.48, 7.1, 25.93], [-2.99, 8.54, 25.93], [0.0, 0.0, 28.0], [1.49, 1.44, 28.0], [0.0, 2.88, 28.0], [1.49, 4.32, 28.0], [2.99, 7.6, 7.27], [1.49, 9.05, 7.27], [-2.99, 4.72, 7.27], [1.49, 6.16, 7.27], [1.49, 9.15, 9.35], [-2.99, 4.83, 9.35], [1.49, 6.27, 9.35], [2.99, 7.71, 9.35], [-2.99, 4.93, 11.42], [1.49, 6.37, 11.42], [2.99, 7.81, 11.42], [1.49, 9.25, 11.42], [1.49, 6.48, 13.49], [2.99, 7.92, 13.49], [1.49, 9.36, 13.49], [-2.99, 5.03, 13.49], [2.99, 8.02, 15.56], [1.49, 9.46, 15.56], [-2.99, 5.14, 15.56], [1.49, 6.58, 15.56], [1.49, 9.57, 17.64], [-2.99, 5.24, 17.64], [1.49, 6.68, 17.64], [2.99, 8.13, 17.64], [-2.99, 5.35, 19.71], [1.49, 6.79, 19.71], [2.99, 8.23, 19.71], [1.49, 9.67, 19.71], [1.49, 6.89, 21.78], [2.99, 8.34, 21.78], [1.49, 9.78, 21.78], [-2.99, 5.45, 21.78], [2.99, 8.44, 23.85], [1.49, 9.88, 23.85], [-2.99, 5.56, 23.85], [1.49, 7.0, 23.85], [1.49, 9.99, 25.93], [-2.99, 5.66, 25.93], [1.49, 7.1, 25.93], [2.99, 8.54, 25.93], [0.0, 5.77, 28.0], [1.49, 7.21, 28.0], [0.0, 8.65, 28.0], [-4.48, 4.32, 28.0], [-0.0, 1.84, 7.27], [-1.49, 3.28, 7.27], [-0.0, 4.72, 7.27], [4.48, 6.16, 7.27], [-1.49, 3.38, 9.35], [-0.0, 4.83, 9.35], [4.48, 6.27, 9.35], [-0.0, 1.94, 9.35], [-0.0, 4.93, 11.42], [4.48, 6.37, 11.42], [-0.0, 2.05, 11.42], [-1.49, 3.49, 11.42], [4.48, 6.48, 13.49], [-0.0, 2.15, 13.49], [-1.49, 3.59, 13.49], [-0.0, 5.03, 13.49], [-0.0, 2.26, 15.56], [-1.49, 3.7, 15.56], [-0.0, 5.14, 15.56], [4.48, 6.58, 15.56], [-1.49, 3.8, 17.64], [-0.0, 5.24, 17.64], [4.48, 6.68, 17.64], [-0.0, 2.36, 17.64], [-0.0, 5.35, 19.71], [4.48, 6.79, 19.71], [-0.0, 2.47, 19.71], [-1.49, 3.91, 19.71], [4.48, 6.89, 21.78], [-0.0, 2.57, 21.78], [-1.49, 4.01, 21.78], [-0.0, 5.45, 21.78], [-0.0, 2.67, 23.85], [-1.49, 4.12, 23.85], [-0.0, 5.56, 23.85], [4.48, 7.0, 23.85], [-1.49, 4.22, 25.93], [0.0, 5.66, 25.93], [4.48, 7.1, 25.93], [-0.0, 2.78, 25.93], [2.99, 5.77, 28.0], [4.48, 7.21, 28.0], [-2.99, 2.88, 28.0], [-1.49, 4.32, 28.0], [-1.18, 8.04, 43.13], [0.62, 4.56, 42.75], [-0.59, 6.91, 42.76], [1.81, 5.16, 41.87], [0.61, 7.46, 41.88], [1.2, 6.3, 40.97], [-1.16, 5.16, 40.97], [-1.18, 8.04, 40.08], [0.02, 5.73, 40.08], [0.61, 4.58, 39.2], [-0.58, 6.89, 39.2], [1.81, 5.16, 38.31], [0.61, 7.46, 38.31], [1.21, 6.31, 37.41], [-1.18, 5.16, 37.41], [-1.18, 8.04, 36.52], [0.02, 5.73, 36.52], [0.61, 4.58, 35.63], [-0.58, 6.89, 35.63], [-1.77, 6.31, 34.74], [0.61, 7.46, 34.74], [1.21, 6.31, 33.85], [-1.18, 5.16, 33.85], [-1.17, 8.06, 32.96], [0.02, 5.73, 32.93], [0.64, 4.51, 32.04], [-0.6, 6.96, 32.05], [-1.87, 6.36, 31.18], [0.67, 7.55, 31.13], [1.2, 6.27, 30.4], [-1.17, 5.19, 30.41], [0.02, 5.73, 30.2], [2.4, 6.89, 43.13], [-1.77, 9.17, 42.75], [2.99, 5.75, 42.76], [-0.58, 9.77, 41.87], [4.2, 6.31, 41.88], [4.78, 5.15, 40.97], [2.42, 4.01, 40.97], [2.41, 6.89, 40.08], [3.6, 4.58, 40.08], [-1.77, 9.19, 39.2], [3.0, 5.73, 39.2], [-0.58, 9.77, 38.31], [4.2, 6.31, 38.31], [4.79, 5.16, 37.41], [2.4, 4.0, 37.41], [2.4, 6.89, 36.52], [3.6, 4.58, 36.52], [-1.77, 9.19, 35.63], [3.0, 5.73, 35.63], [1.81, 5.16, 34.74], [4.2, 6.31, 34.74], [4.79, 5.16, 33.85], [2.4, 4.0, 33.85], [2.4, 6.88, 32.97], [3.61, 4.56, 32.96], [-1.74, 9.17, 32.06], [3.01, 5.72, 32.1], [1.9, 5.1, 31.16], [4.18, 6.3, 31.22], [4.82, 5.22, 30.34], [2.64, 4.03, 30.27], [3.88, 4.47, 29.61], [-2.38, 4.58, 43.13], [-0.57, 1.1, 42.75], [-1.79, 3.45, 42.76], [0.61, 1.7, 41.87], [-0.58, 4.0, 41.88], [0.0, 2.84, 40.97], [3.61, 7.47, 40.97], [-2.37, 4.58, 40.08], [-1.18, 2.27, 40.08], [-0.58, 1.12, 39.2], [-1.77, 3.43, 39.2], [0.61, 1.7, 38.31], [-0.58, 4.0, 38.31], [0.02, 2.85, 37.41], [3.6, 7.46, 37.41], [-2.37, 4.58, 36.52], [-1.18, 2.27, 36.52], [-0.58, 1.12, 35.63], [-1.77, 3.43, 35.63], [3.0, 8.62, 34.74], [-0.58, 4.0, 34.74], [0.02, 2.85, 33.85], [3.6, 7.46, 33.85], [-2.37, 4.58, 32.97], [-1.17, 2.27, 32.98], [-0.59, 1.12, 32.09], [-1.77, 3.42, 32.09], [3.0, 8.61, 31.21], [-0.63, 3.91, 31.13], [-0.16, 2.72, 30.12], [3.55, 7.45, 30.37], [-1.34, 1.99, 29.56], [1.21, 3.43, 43.13], [-2.96, 5.71, 42.75], [1.8, 2.29, 42.76], [-1.78, 6.31, 41.87], [-2.97, 8.62, 41.88], [-2.39, 7.46, 40.97], [-4.75, 6.32, 40.97], [1.21, 3.43, 40.08], [-3.57, 6.89, 40.08], [-2.97, 5.73, 39.2], [1.81, 2.27, 39.2], [-1.77, 6.31, 38.31], [-2.97, 8.62, 38.31], [-2.37, 7.46, 37.41], [-4.76, 6.31, 37.41], [1.21, 3.43, 36.52], [-3.57, 6.89, 36.52], [-2.97, 5.73, 35.63], [1.81, 2.27, 35.63], [0.61, 1.7, 34.74], [-2.97, 8.62, 34.74], [-2.37, 7.46, 33.85], [-4.76, 6.31, 33.85], [1.2, 3.41, 32.96], [-3.58, 6.9, 32.96], [-2.97, 5.74, 32.11], [1.77, 2.3, 32.06], [0.55, 1.66, 31.14], [-2.96, 8.62, 31.16], [-2.61, 7.42, 30.29], [-4.78, 6.25, 30.35], [-3.84, 7.0, 29.64], [0.01, 11.5, 43.13], [1.81, 8.02, 42.75], [0.6, 10.36, 42.76], [3.0, 8.62, 41.87], [-4.16, 5.16, 41.88], [-3.58, 4.0, 40.97], [0.03, 8.62, 40.97], [0.02, 11.5, 40.08], [1.21, 9.19, 40.08], [1.81, 8.04, 39.2], [0.61, 10.35, 39.2], [3.0, 8.62, 38.31], [-4.16, 5.16, 38.31], [-3.57, 4.0, 37.41], [0.02, 8.62, 37.41], [0.02, 11.5, 36.52], [1.21, 9.19, 36.52], [1.81, 8.04, 35.63], [0.61, 10.35, 35.63], [-0.58, 9.77, 34.74], [-4.16, 5.16, 34.74], [-3.57, 4.0, 33.85], [0.02, 8.62, 33.85], [0.02, 11.5, 32.97], [1.21, 9.19, 32.97], [1.81, 8.04, 32.09], [0.63, 10.35, 32.1], [-0.52, 9.82, 31.14], [-4.15, 5.16, 31.22], [-3.51, 4.01, 30.37], [0.19, 8.76, 30.13], [1.36, 9.5, 29.56]], "relaxed_positions_A": [[0.0, 7.6, 7.27], [-1.49, 9.05, 7.27], [0.0, 10.49, 7.27], [-1.49, 6.16, 7.27], [-1.49, 9.15, 9.35], [0.0, 10.59, 9.35], [-1.49, 6.27, 9.35], [0.0, 7.71, 9.35], [0.0, 10.7, 11.42], [-1.49, 6.37, 11.42], [0.0, 7.81, 11.42], [-1.49, 9.25, 11.42], [-1.49, 6.48, 13.49], [0.0, 7.92, 13.49], [-1.49, 9.36, 13.49], [0.0, 10.8, 13.49], [0.0, 8.02, 15.56], [-1.49, 9.46, 15.56], [0.0, 10.9, 15.56], [-1.49, 6.58, 15.56], [-1.49, 9.57, 17.64], [0.0, 11.01, 17.64], [-1.49, 6.68, 17.64], [0.0, 8.13, 17.64], [0.0, 11.11, 19.71], [-1.49, 6.79, 19.71], [0.0, 8.23, 19.71], [-1.49, 9.67, 19.71], [-1.49, 6.89, 21.78], [0.0, 8.34, 21.78], [-1.49, 9.78, 21.78], [0.0, 11.22, 21.78], [-0.01, 8.44, 23.86], [-1.5, 9.89, 23.89], [-0.0, 11.32, 23.87], [-1.5, 7.0, 23.79], [-1.5, 10.03, 25.97], [-0.01, 11.42, 25.89], [-1.5, 7.12, 25.85], [-0.04, 8.56, 25.93], [-2.79, 5.67, 27.94], [-1.5, 7.11, 27.8], [-3.07, 8.71, 27.92], [-1.67, 10.07, 28.16], [-2.99, 7.6, 7.27], [1.49, 3.28, 7.27], [2.99, 4.72, 7.27], [-4.48, 6.16, 7.27], [1.49, 3.38, 9.35], [2.99, 4.83, 9.35], [-4.48, 6.27, 9.35], [-2.99, 7.71, 9.35], [2.99, 4.93, 11.42], [-4.48, 6.37, 11.42], [-2.99, 7.81, 11.42], [1.49, 3.49, 11.42], [-4.48, 6.48, 13.49], [-2.99, 7.92, 13.49], [1.49, 3.59, 13.49], [2.99, 5.03, 13.49], [-2.99, 8.02, 15.56], [1.49, 3.7, 15.56], [2.99, 5.14, 15.56], [-4.48, 6.58, 15.56], [1.49, 3.8, 17.64], [2.99, 5.24, 17.64], [-4.48, 6.68, 17.64], [-2.99, 8.13, 17.64], [2.99, 5.35, 19.71], [-4.48, 6.79, 19.71], [-2.99, 8.23, 19.71], [1.49, 3.91, 19.71], [-4.48, 6.89, 21.78], [-2.99, 8.34, 21.78], [1.49, 4.01, 21.78], [2.99, 5.45, 21.78], [-2.98, 8.44, 23.85], [1.5, 4.12, 23.79], [2.99, 5.57, 23.85], [-4.47, 6.99, 23.89], [1.51, 4.25, 25.85], [3.01, 5.7, 25.97], [-4.48, 7.07, 25.96], [-3.0, 8.54, 25.92], [0.05, -0.02, 28.78], [1.67, 1.39, 28.19], [0.08, 3.04, 28.03], [1.5, 4.41, 27.81], [2.99, 7.6, 7.27], [1.49, 9.05, 7.27], [-2.99, 4.72, 7.27], [1.49, 6.16, 7.27], [1.49, 9.15, 9.35], [-2.99, 4.83, 9.35], [1.49, 6.27, 9.35], [2.99, 7.71, 9.35], [-2.99, 4.93, 11.42], [1.49, 6.37, 11.42], [2.99, 7.81, 11.42], [1.49, 9.25, 11.42], [1.49, 6.48, 13.49], [2.99, 7.92, 13.49], [1.49, 9.36, 13.49], [-2.99, 5.03, 13.49], [2.99, 8.02, 15.56], [1.49, 9.46, 15.56], [-2.99, 5.14, 15.56], [1.49, 6.58, 15.56], [1.49, 9.57, 17.64], [-2.99, 5.24, 17.64], [1.49, 6.68, 17.64], [2.99, 8.13, 17.64], [-2.99, 5.35, 19.71], [1.49, 6.79, 19.71], [2.99, 8.23, 19.71], [1.49, 9.67, 19.71], [1.49, 6.89, 21.78], [2.99, 8.34, 21.78], [1.49, 9.78, 21.78], [-2.99, 5.45, 21.78], [2.98, 8.44, 23.85], [1.49, 9.88, 23.9], [-2.99, 5.55, 23.84], [1.5, 7.01, 23.81], [1.43, 10.0, 25.98], [-3.01, 5.62, 25.96], [1.5, 7.17, 25.87], [3.0, 8.55, 25.97], [0.04, 5.8, 27.79], [1.46, 7.27, 27.82], [-0.13, 8.49, 28.05], [-4.64, 4.21, 28.21], [0.0, 1.84, 7.27], [-1.49, 3.28, 7.27], [0.0, 4.72, 7.27], [4.48, 6.16, 7.27], [-1.49, 3.38, 9.35], [0.0, 4.83, 9.35], [4.48, 6.27, 9.35], [0.0, 1.94, 9.35], [0.0, 4.93, 11.42], [4.48, 6.37, 11.42], [0.0, 2.05, 11.42], [-1.49, 3.49, 11.42], [4.48, 6.48, 13.49], [0.0, 2.15, 13.49], [-1.49, 3.59, 13.49], [0.0, 5.03, 13.49], [0.0, 2.26, 15.56], [-1.49, 3.7, 15.56], [0.0, 5.14, 15.56], [4.48, 6.58, 15.56], [-1.49, 3.8, 17.64], [0.0, 5.24, 17.64], [4.48, 6.68, 17.64], [0.0, 2.36, 17.64], [0.0, 5.35, 19.71], [4.48, 6.79, 19.71], [0.0, 2.47, 19.71], [-1.49, 3.91, 19.71], [4.48, 6.89, 21.78], [0.0, 2.57, 21.78], [-1.49, 4.01, 21.78], [0.0, 5.45, 21.78], [0.01, 2.67, 23.84], [-1.49, 4.11, 23.8], [0.0, 5.56, 23.81], [4.48, 7.0, 23.89], [-1.49, 4.21, 25.84], [0.0, 5.67, 25.84], [4.54, 7.12, 25.96], [0.04, 2.77, 25.94], [2.87, 5.92, 27.97], [4.63, 7.26, 28.19], [-2.99, 2.93, 27.99], [-1.44, 4.27, 27.8], [-1.18, 7.97, 43.14], [0.62, 4.49, 42.77], [-0.59, 6.83, 42.77], [1.81, 5.08, 41.88], [0.61, 7.39, 41.89], [1.19, 6.23, 40.98], [-1.17, 5.09, 40.98], [-1.18, 7.97, 40.09], [0.02, 5.66, 40.09], [0.61, 4.51, 39.21], [-0.58, 6.81, 39.21], [1.81, 5.08, 38.32], [0.61, 7.39, 38.32], [1.21, 6.24, 37.43], [-1.18, 5.08, 37.43], [-1.18, 7.97, 36.54], [0.02, 5.66, 36.54], [0.61, 4.51, 35.65], [-0.58, 6.81, 35.65], [-1.78, 6.24, 34.75], [0.61, 7.39, 34.75], [1.21, 6.24, 33.86], [-1.18, 5.08, 33.86], [-1.18, 7.98, 32.97], [0.02, 5.65, 32.95], [0.63, 4.45, 32.04], [-0.6, 6.86, 32.06], [-1.86, 6.29, 31.17], [0.64, 7.45, 31.15], [1.18, 6.2, 30.31], [-1.19, 5.13, 30.35], [-0.01, 5.65, 30.1], [2.4, 6.81, 43.14], [-1.77, 9.1, 42.77], [2.99, 5.68, 42.77], [-0.58, 9.7, 41.88], [4.19, 6.24, 41.89], [4.78, 5.08, 40.98], [2.42, 3.94, 40.98], [2.4, 6.81, 40.09], [3.6, 4.51, 40.09], [-1.78, 9.12, 39.21], [3.0, 5.66, 39.21], [-0.58, 9.7, 38.32], [4.19, 6.24, 38.32], [4.79, 5.08, 37.43], [2.4, 3.93, 37.43], [2.4, 6.81, 36.54], [3.6, 4.51, 36.54], [-1.78, 9.12, 35.65], [3.0, 5.66, 35.65], [1.81, 5.08, 34.75], [4.19, 6.24, 34.75], [4.79, 5.08, 33.86], [2.4, 3.93, 33.86], [2.39, 6.8, 32.98], [3.6, 4.5, 32.97], [-1.75, 9.11, 32.06], [2.99, 5.65, 32.08], [1.88, 5.03, 31.13], [4.17, 6.24, 31.23], [4.83, 5.12, 30.36], [2.61, 3.96, 30.22], [3.85, 4.43, 29.58], [-2.38, 4.51, 43.14], [-0.58, 1.03, 42.77], [-1.79, 3.37, 42.77], [0.61, 1.62, 41.88], [-0.58, 3.93, 41.89], [-0.0, 2.77, 40.98], [3.61, 7.4, 40.98], [-2.37, 4.51, 40.09], [-1.18, 2.2, 40.09], [-0.58, 1.05, 39.21], [-1.78, 3.35, 39.21], [0.61, 1.62, 38.32], [-0.58, 3.93, 38.32], [0.02, 2.78, 37.43], [3.6, 7.39, 37.43], [-2.37, 4.51, 36.54], [-1.18, 2.2, 36.54], [-0.58, 1.05, 35.65], [-1.78, 3.35, 35.65], [3.0, 8.54, 34.75], [-0.58, 3.93, 34.75], [0.02, 2.78, 33.86], [3.6, 7.39, 33.86], [-2.37, 4.51, 32.98], [-1.17, 2.2, 32.99], [-0.58, 1.05, 32.1], [-1.78, 3.35, 32.11], [3.0, 8.53, 31.22], [-0.64, 3.87, 31.16], [-0.15, 2.72, 30.18], [3.56, 7.38, 30.38], [-1.31, 1.99, 29.6], [1.21, 3.35, 43.14], [-2.96, 5.64, 42.77], [1.8, 2.22, 42.77], [-1.78, 6.24, 41.88], [-2.97, 8.54, 41.89], [-2.39, 7.38, 40.98], [-4.75, 6.24, 40.98], [1.21, 3.35, 40.09], [-3.57, 6.81, 40.09], [-2.97, 5.66, 39.21], [1.81, 2.2, 39.21], [-1.78, 6.24, 38.32], [-2.97, 8.54, 38.32], [-2.37, 7.39, 37.43], [-4.76, 6.24, 37.43], [1.21, 3.35, 36.54], [-3.57, 6.81, 36.54], [-2.97, 5.66, 35.65], [1.81, 2.2, 35.65], [0.61, 1.62, 34.75], [-2.97, 8.54, 34.75], [-2.37, 7.39, 33.86], [-4.76, 6.24, 33.86], [1.21, 3.34, 32.97], [-3.57, 6.82, 32.97], [-2.97, 5.66, 32.1], [1.78, 2.23, 32.06], [0.57, 1.63, 31.18], [-2.95, 8.54, 31.13], [-2.54, 7.34, 30.26], [-4.77, 6.22, 30.36], [-3.78, 6.96, 29.6], [0.01, 11.43, 43.14], [1.81, 7.95, 42.77], [0.6, 10.29, 42.77], [3.0, 8.54, 41.88], [-4.17, 5.08, 41.89], [-3.58, 3.92, 40.98], [0.03, 8.55, 40.98], [0.02, 11.43, 40.09], [1.21, 9.12, 40.09], [1.81, 7.97, 39.21], [0.61, 10.27, 39.21], [3.0, 8.54, 38.32], [-4.16, 5.08, 38.32], [-3.57, 3.93, 37.43], [0.02, 8.54, 37.43], [0.02, 11.43, 36.54], [1.21, 9.12, 36.54], [1.81, 7.97, 35.65], [0.61, 10.27, 35.65], [-0.58, 9.7, 34.75], [-4.16, 5.08, 34.75], [-3.57, 3.93, 33.86], [0.02, 8.54, 33.86], [0.02, 11.42, 32.98], [1.21, 9.11, 32.99], [1.8, 7.95, 32.09], [0.63, 10.27, 32.1], [-0.53, 9.71, 31.19], [-4.13, 5.08, 31.23], [-3.52, 3.9, 30.36], [0.16, 8.63, 30.18], [1.31, 9.37, 29.61]], "largest_force_eV_per_A": 0.402}, "notes_on_the_results": {"warnings": ["The slab of BN carries a field, by which its levels are put 0.29 eV lower at the interface than in its middle. The values are less sure for that.", "BN's bare levels, and so the dipole, are those of its partly filled plane, and may be far from a real surface's. So may the line-up, where the crystals hardly bond.", "Relaxation hadn't settled in the joined cell (0.40 eV/Å)."]}, "run_times": ["structure search with the learned potential PET-MAD and D3 (336 atoms): 1,407 s on 16 vCPUs (AMD EPYC).", "r²SCAN+rVV10 potentials and edges of a bulk crystal in our DFT code, 2 runs (2 to 4 atoms): 5 s each on 16 vCPUs (AMD EPYC).", "HSE06 band edges of a bulk crystal in our DFT code, 2 runs (2 to 4 atoms): 6 to 26 s each on 16 vCPUs (AMD EPYC, Intel Xeon).", "r²SCAN+rVV10 relaxation of a slab in our DFT code, 9 runs (160 to 336 atoms): 135 to 4,219 s each on 16 vCPUs (AMD EPYC, Intel Xeon).", "r²SCAN+rVV10 single point of a slab in our DFT code, 5 runs (160 to 336 atoms): 28 to 585 s each on 16 vCPUs (AMD EPYC, Intel Xeon)."]}